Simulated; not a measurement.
{"formula": "Ca3W2N6", "space_group": "I4/mmm", "property": "lattice thermal conductivity", "of": {"temperature_K": 300}, "method": {"name": "harmonic phonons by finite displacements in r²SCAN", "program": "Our DFT code for the forces and phonopy 4.13 for the interpolation, with our own scripts for the force constants and sums", "known_error": "In our tests of r²SCAN, 11 of 136 crystals with a measured structure had an imaginary mode, and in 7 crystals whose lowest mode was at 20i to 73i cm⁻¹, VASP's lay within 9 cm⁻¹ of it."}, "notes": ["The electrons are smeared by 0.15 eV, which weakens any anomaly that comes from the Fermi surface.", "In a metal an imaginary mode can depend on the functional: in our test on a compound without moments, one of about 70i cm⁻¹ in r²SCAN was a real 75 in PBEsol.", "The k-points can move a metal's low modes far: in our tests a denser mesh raised one by half in one metal, and made a large imaginary one real in another.", "Wavevectors q are in the reciprocal axes of the conventional cell.", "The values leave out spin–orbit coupling."], "caution": "Some of these results are doubtful; see the notes after them.", "values": {"conductivity_W_per_m_K": null}, "structure": {"cell": {"a": 3.884, "c": 19.691}, "sites": [["Ca", "2a", 0, 0, 0], ["Ca", "4e", 0, 0, 0.1824], ["W", "4e", 0, 0, 0.3959], ["N", "4e", 0, 0, 0.3042], ["N", "8g", 0, 0.5, 0.0835]], "relaxed_in": "r²SCAN", "starting_structure": "a guess, made by putting other elements into another crystal's structure, and relaxing or resizing it with learned potentials"}, "ground_state": {"method": "r²SCAN", "program": "our DFT code", "energy_above_hull_meV_per_atom": 0, "magnetic_order": "none"}, "notes_on_the_results": {"notes": ["No conductivity was calculated, since the Boltzmann equation needs every phonon to be real.", "The imaginary modes weren't calculated again with more k-points, although too few can make one where the bands are steep.", "There are imaginary modes at 1 of the 4 wavevectors that were calculated. The lowest calculated mode is 135i cm⁻¹ at q = (1/2, 1/2, 0). It has 100% of its kinetic energy on N, and moves the atoms mostly perpendicular to c. N moves furthest. So the crystal, as calculated, would distort at 0 K, unless zero-point motion prevents it. Heat can make such a structure stable, which harmonic phonons can't show.", "The remaining notes are on the crystal's structure and ground state.", "The crystal's relaxation began in space group C2 with 11 atoms in the primitive cell, and ended within 0.03 Å of the higher symmetry of space group I4/mmm."]}, "run_times": {"this_property": ["Our DFT code, r²SCAN single point (11 atoms, 512 k-points): 12 s on 4 vCPUs (AMD EPYC).", "Our DFT code, r²SCAN single point, 33 runs: from 15 s (11 atoms, 512 k-points) to 52 s (22 atoms, 256 k-points) on 16 vCPUs (AMD EPYC), summing to 18 min.", "phonopy, phonon spectrum and thermal properties from given force constants (11 atoms): 3 s on 4 vCPUs (AMD EPYC).", "phonopy, phonon density of states from given force constants (11 atoms): 2 s on 4 vCPUs (AMD EPYC).", "Together these used 4.8 vCPU-hours."]}}